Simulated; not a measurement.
{"property": "nucleation of a metal on a surface: a small cluster, flat against heaped", "metal": "Ta", "atoms": 3, "substrate": "bare TiC(100)", "series": ["Ta clusters on bare TiC(100), by the number of atoms", "Clusters of 3 atoms on bare TiC(100), by the metal", "Clusters of 3 Ta atoms, by the substrate"], "slab": "The slab was cut from the bulk crystal, with 4 atomic layers. The lowest 2 are held at the bulk's places. Its cell has 104 atoms. ", "method": "Plane-wave PAW DFT, with a dipole correction, a 3×3 k-mesh and 0.15 eV of Gaussian smearing, from which the energies are extrapolated to none. r²SCAN+rVV10 (cutoff 450 eV) chose the structures. RPBE (420 eV) and PBEsol (420 eV) relaxed those again wherever they give a value, with no wider search. All are on r²SCAN+rVV10's lattice. In the DFT code each final energy had a search for lower electronic states with collinear spins, which doesn't try every magnetic order. There is no spin–orbit, zero-point or thermal term, and no vibrations were calculated. The free atom is in each method's lowest state, which needn't be the real atom's.", "search": "The learned potentials PET-MAD-S v1.6.0 and PET-OMat-S v1.0.0 (with D3) and a third one relaxed 390 random, grown and altered starts, and any that split or came within 4.3 Å of its periodic image was dropped. r²SCAN+rVV10 at 450 eV on a 2×2 k-mesh shifted off Γ began to relax 17 of their low structures, and went on with 4, of which 3 had the full settings. A potential also chose some of the relaxations' steps, but every structure here ends on DFT's own forces (at most 0.06 eV/Å, or 0.08 in the other relaxed methods).", "definitions": "A cluster is heaped if an atom sits on top of others, or stands over 1.2 Å above one and clearly further from the slab, so an upright one counts. Any other is called flat, and can be tilted, puckered or even three-dimensional. Either may be a saddle. One under which a bond of the slab has parted counts apart, as reacted. Reactions, alloying and defects weren't searched for. But for their difference, the energies are of the lower of flat and heaped, and a positive binding is a gain.", "known_errors": "This method missed our own marks against measurements. In r²SCAN+rVV10, dimers' binding on metals had a median error of 47% (0.09 eV; always guessing the measured median gives 34%), too strong in 6 of 14, with the right sign in 10 of 11 changes over 0.1 eV. Lone atoms' binding, nearly all on metals, had a median error of 26% (0.53 eV; always guessing the measured median gives 15%), too strong in 21 of 26, with the right sign in 48 of 62 changes over 0.1 eV. Whether the flat cluster of six is the lower gave the observed wetting in 50 of 59 pairs, and wrongly said 'wets' in 9 and 'does not wet' in 0, while guessing that metals alone are wetted gets 50. No nitride, silica or passivated face was among these. A search of twice the effort from another seed, on 25 random pairs of this sort, ended over 0.1 eV lower for 8 of 129 structures and as much higher for 1 (by at most 1.2 eV, or 11% of that one's binding against free atoms). It found 6 forms that the first hadn't, and missed 3. With a denser mesh (and a metal one layer thicker) or a wider sheet, the binding per atom of 12 clusters of four against free atoms moved by at most 0.09 eV (2%). Heaped less flat moved by at most 0.11 eV (10% of its mean size), but for one case whose new search missed the lowest heap, by 2.0 eV.", "doubts": ["Some of these results are doubtful; see the notes after them."], "energies_eV": {"heaped less flat, for the whole cluster (positive if flat is lower)": {"r²SCAN+rVV10": 3.0, "PBEsol": 3.36}, "binding per atom, against lone adatoms": {"r²SCAN+rVV10": 0.65, "PBEsol": 0.77}, "binding of the last atom, against a lone adatom": {"r²SCAN+rVV10": 1.38, "PBEsol": 1.62}, "energy per atom over the bulk metal": {"r²SCAN+rVV10": 1.96, "PBEsol": 1.8}, "binding per atom, against free atoms": {"r²SCAN+rVV10": 6.35, "PBEsol": 7.13}}, "agreement_on_the_sign": {"heaped less flat, for the whole cluster (positive if flat is lower)": "all 2 methods agree", "binding per atom, against lone adatoms": "all 2 methods agree"}, "changes_of_form": ["In RPBE the flat cluster reacted with the surface."], "reacted_over_the_lowest_intact_in_r²SCAN+rVV10_eV": -0.31, "structures_in_r²SCAN+rVV10": {"surface_cell_ang": [[11.02, 0.0], [0.0, 11.02]], "flat": {"shape": "planar", "raised_atoms": 0, "distances_between_neighbours_ang": [2.64, 2.65, 2.67], "each_atom's_nearest_in_the_slab_ang": ["C 2.07, C 2.16", "C 2.08, C 2.18", "C 2.07, C 2.09"], "heights_over_the_clean_slab's_highest_atom_but_H_ang": [1.94, 1.95, 2.13], "largest_move_of_a_slab_atom_but_H_ang": 0.79, "bader_charge_e": 2.23, "atoms'_Hirshfeld_moments_muB": [-0.1, -0.1, 0.0], "moment_of_the_cell_muB": -0.1, "work_function_eV": 3.3, "binding_within_the_cluster_lifted_off_and_frozen_eV": 8.56, "binding_of_that_frozen_cluster_to_the_slab_eV": 10.49, "distance_to_its_periodic_image_ang": 8.4, "atoms_from_its_middle_ang": ["Ta -0.68 1.37 -0.07", "Ta 1.52 -0.09 -0.06", "Ta -0.84 -1.28 0.12"], "nearest_slab_atoms_ang": ["C -0.28 2.39 -1.82", "C 0.66 -1.70 -1.25", "C 2.29 0.67 -1.83", "C -1.82 -0.05 -1.24", "Ti 0.19 0.29 -2.23", "Ti -1.61 -2.39 -2.09", "Ti -2.51 2.01 -2.10", "Ti 2.80 -1.53 -2.10"]}, "heaped": {"shape": "planar", "raised_atoms": 1, "distances_between_neighbours_ang": [2.59, 2.59, 2.72], "each_atom's_nearest_in_the_slab_ang": ["C 2.16, C 2.17", "C 2.16, C 2.17", "Ti 4.33"], "heights_over_the_clean_slab's_highest_atom_but_H_ang": [1.84, 1.84, 4.04], "largest_move_of_a_slab_atom_but_H_ang": 0.26, "bader_charge_e": 1.54, "atoms'_Hirshfeld_moments_muB": [0.2, 0.2, 2.2], "moment_of_the_cell_muB": 2.8, "work_function_eV": 3.67, "binding_within_the_cluster_lifted_off_and_frozen_eV": 8.65, "binding_of_that_frozen_cluster_to_the_slab_eV": 7.39, "distance_to_its_periodic_image_ang": 8.9, "atoms_from_its_middle_ang": ["Ta 0.76 1.13 -0.73", "Ta -0.76 -1.13 -0.73", "Ta 0.00 0.00 1.47"], "nearest_slab_atoms_ang": ["C -2.08 -0.51 -2.33", "C 2.09 0.51 -2.33", "C -0.33 2.11 -2.33", "C 0.34 -2.11 -2.33", "Ti 0.00 0.00 -2.86", "Ti 1.79 2.68 -2.76", "Ti -1.78 -2.68 -2.76"]}, "reacted": {"shape": "planar", "distances_between_neighbours_ang": [2.59, 2.59, 2.9], "each_atom's_nearest_in_the_slab_ang": ["C 2.04, C 2.04", "C 2.02", "C 2.04, C 2.04"], "heights_over_the_clean_slab's_highest_atom_but_H_ang": [1.99, 2.07, 1.99], "slab_bonds_parted": {"C–Ti": 2}, "largest_move_of_a_slab_atom_but_H_ang": 1.43, "bader_charge_e": 2.14, "atoms'_Hirshfeld_moments_muB": [0.1, 0.1, 0.1], "moment_of_the_cell_muB": 0.4, "work_function_eV": 3.28, "distance_to_its_periodic_image_ang": 8.2, "atoms_from_its_middle_ang": ["Ta -0.98 1.29 -0.02", "Ta 1.40 0.28 0.05", "Ta -0.42 -1.56 -0.03"], "nearest_slab_atoms_ang": ["C 1.78 0.34 -1.93", "C -1.94 -0.38 -0.70", "C -0.81 2.05 -1.91", "C 0.04 -2.22 -1.90", "Ti -0.27 -0.07 -2.25", "Ti -2.99 1.69 -2.08", "Ti -2.11 -2.73 -2.09", "Ti 1.37 2.54 -2.09", "Ti 2.24 -1.84 -2.08", "Ti 3.91 0.79 -2.13"]}}, "lone_adatom": {"binding_against_the_free_atom_eV": {"r²SCAN+rVV10": 5.7, "RPBE": 5.02, "PBEsol": 6.36}, "in_r²SCAN+rVV10": {"each_atom's_nearest_in_the_slab_ang": ["C 1.99, C 1.99"], "heights_over_the_clean_slab's_highest_atom_but_H_ang": [1.71], "largest_move_of_a_slab_atom_but_H_ang": 0.36, "bader_charge_e": 0.87, "atoms'_Hirshfeld_moments_muB": [0.0], "moment_of_the_cell_muB": 0.0, "work_function_eV": 3.82}}, "free_atom's_unpaired_electrons": {"r²SCAN+rVV10": 3.0, "RPBE": 3.0, "PBEsol": 3.0}, "bulk_metal_cohesive_energy_eV": {"r²SCAN+rVV10": 8.31, "RPBE": 7.48, "PBEsol": 8.93}, "clean_slab_in_r²SCAN+rVV10": {"work_function_eV": 4.5}, "other_runs": "Those of the lone adatom, the clean slab and the other references are in this pair's record of two atoms, and each smaller cluster's in its own.", "notes_on_the_results": {"doubts": ["With 3 Ta a reacted structure lies lower in r²SCAN+rVV10, so the intact ones that the energies use are only metastable."]}, "run_times": ["relaxations with a learned potential, and not DFT, 3 runs (107 atoms): 1 to 16 s each on one shared H100.", "search for a cluster's structures on the learned potential PET-MAD-S v1.6.0 (107 atoms): 346 s on 8 vCPUs (Intel Xeon).", "search for a cluster's structures on the learned potential PET-OMat-S v1.0.0 (107 atoms): 361 s on 8 vCPUs (Intel Xeon).", "r²SCAN+rVV10 points of a first look at a cluster, in the DFT code, 8 runs (107 atoms): 72 to 199 s each on 8 vCPUs (AMD EPYC, AMD EPYC 9755, Intel Xeon).", "r²SCAN+rVV10 points of a first look at a cluster (first steps chosen on PET-MAD-S v1.6.0, corrected to them), in the DFT code, 5 runs (107 atoms): 79 to 207 s each on 8 vCPUs (AMD EPYC, AMD EPYC 9755).", "r²SCAN+rVV10 points of a first look at a cluster (first steps chosen on PET-OMat-S v1.0.0, corrected to them), in the DFT code, 4 runs (107 atoms): 73 to 250 s each on 8 vCPUs (AMD EPYC, AMD EPYC 9755, Intel Xeon).", "r²SCAN+rVV10 points that relax a cluster (first steps chosen on PET-MAD-S v1.6.0, corrected to them), in the DFT code (107 atoms): 888 s on 8 vCPUs (AMD EPYC 9755).", "r²SCAN+rVV10 points that relax a cluster, with the search for lower states (first steps chosen on PET-OMat-S v1.0.0, corrected to them), in the DFT code (107 atoms): 1,233 s on 32 vCPUs (AMD EPYC 9755).", "r²SCAN+rVV10 points that relax a cluster, with the search for lower states, in the DFT code (107 atoms): 1,647 s on 32 vCPUs (AMD EPYC 9755).", "r²SCAN+rVV10 points that relax a cluster, with the search for lower states (first steps chosen on PET-MAD-S v1.6.0, corrected to them), in the DFT code (107 atoms): 1,700 s on 32 vCPUs (Intel Xeon).", "RPBE points that relax a cluster, with the search for lower states (first steps chosen on PET-OMat-S v1.0.0, corrected to them), in the DFT code (107 atoms): 408 s on 32 vCPUs (AMD EPYC).", "PBEsol points that relax a cluster, with the search for lower states (first steps chosen on PET-OMat-S v1.0.0, corrected to them), in the DFT code (107 atoms): 255 s on 32 vCPUs (AMD EPYC).", "r²SCAN+rVV10 single points of a cluster lifted off its slab, with the search for lower states, in the DFT code, 2 runs (3 atoms): 92 to 164 s each on 8 vCPUs (AMD EPYC, Intel Xeon).", "RPBE points that relax a cluster, with the search for lower states, in the DFT code (107 atoms): 247 s on 32 vCPUs (AMD EPYC).", "PBEsol points that relax a cluster, with the search for lower states, in the DFT code (107 atoms): 344 s on 32 vCPUs (AMD EPYC)."]}